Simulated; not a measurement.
{"series": "The Σ29 (520)[001] symmetric tilt boundary in fluorite crystals", "what_changes": "the crystal", "about": "These values are gathered from the members' own records, and the series may have further members that aren't given here. A pair of members is compared in the methods that have both. The methods disagree on it if two put it in opposite orders, each by more than any stated margin, and it's otherwise too close to tell if one is within that margin. Signs are counted likewise. A percentage is null where the mean size is within the margin. Agreement between methods doesn't show that they're right.", "quantities": [{"quantity": "the boundary's energy, in J/m²"}, {"quantity": "the work of separation, in J/m²"}, {"quantity": "the excess volume, in Å³/Å²", "methods_and_checks": ["DFT at 0 K in the DFT code, on the lowest form that a search with potentials found, but for any that was set aside. r²SCAN relaxed it, and PBEsol and RPBE are single points, scaled to their own bulk volumes. The boundary has the crystal's own composition. The parted faces keep the boundary's repeat, with no larger reconstruction, and may keep part of the boundary. A larger repeat or a further search may find a weaker cut. Our energies of conducting compounds' boundaries have no lab check, as we found no usable measurement."], "members": [{"member": "CoSi2", "note": "So one of another composition may be lower.", "r²SCAN": 0.24}, {"member": "NiSi2", "note": "Few or none of the search's random starts led straight to this form, so a lower one may well exist. The grains are distorted even in their middles (an atom's neighbours lie up to 0.14 Å from their places), so the two boundaries interact. ", "r²SCAN": 0.4}]}]}